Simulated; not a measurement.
{"material": "P-31m SrSb₂O₆(10-11) on C2/c Ta₂O₅(100)", "family": "junctions of semiconductors and insulators", "design": {"substrate": "Ta2O5", "film": "SrSb2O6", "fit": 1}, "method": "One abrupt interface between two stoichiometric slabs in vacuum, at 0 K, with the film strained to the substrate. Indices are on the axes of each space group's standard setting. Each crystal was relaxed beforehand in r²SCAN+rVV10 in VASP. The learned potential PET-MAD ranked its faces and endings, and with D3 chose the arrangement, and but for magnetic metals and some other magnets set the film's thinning and inner displacements and each slab's far face, which DFT holds as they are. r²SCAN+rVV10 in our DFT code (PAW, 480 eV, dipole correction) relaxed up to 6 Å on each side of the interface, and the same atoms of each slab alone, for up to three pairs of endings. The values are those of the pair with the highest work of separation less the cost of its two cuts, which is the potential's less what the bare slabs gain in DFT. Band edges are those of the unstrained bulk crystals in HSE06, plus any spin–orbit shift from r²SCAN in VASP, lined up by the atoms' potentials in each slab's middle, and followed to the interface along any field there.", "check_against_measurements": {"summary": "The valence offsets were compared with published measurements on 103 pairs, whatever face was measured, and the conduction offsets on 40, many of them derived from measured gaps. They were 0.91 and 0.93 eV off (root mean square). Half of the valence offsets were within 0.38 eV, but 19 missed by over 1 eV, and the worst by 3.9 eV. Sorted afterwards, those with a face that is said to be made neutral by a partly filled plane, or with a warning of a field, did no better than predicting no change, and those with a gap of over 6 eV were about 1.2 eV off. The work and the dipole are unchecked. About a fifth of the library was added after this comparison: most of its magnets, ordered alloys and semimetals, every crystal of over 24 atoms, and those with Pr, Nd or a noble gas.", "properties": {"valence offset": {"bar": "missed, with a mean error in a change of 0.92 eV, against a bar of 0.35 and 1.76 for predicting no change", "least_change_taken_as_resolved": "0.95 eV"}, "conduction offset": {"bar": "missed, with a mean error in a change of 0.70 eV, against a bar of 0.35 and 1.42 for predicting no change", "least_change_taken_as_resolved": "0.95 eV"}}}, "known_limit": "Our DFT code often warns that a k-mesh, which is shifted off Γ, lacks the crystal's symmetry. For 107 bulk crystals with that warning, the HSE06 gaps were within 0.1 eV of VASP's. Its effect on the slabs is untested.", "warnings": ["This is the B form of Ta₂O₅, which is made under pressure, and not the form of usual films.", "Nothing tests how far the two crystals would react in time, or whether this interface could be grown. Other faces, endings or oxygen contents can give very different values."], "caution": "Some of these results are doubtful; see the notes after them.", "substrate": {"formula": "Ta2O5", "space_group": "C2/c", "lattice_lengths_A": [12.798, 4.838, 5.511], "face": "(100)", "cells_in_the_ending": 1, "outer_planes_before_relaxing": "O₂, Ta₂ at 0.8 Å, O₂ at 1.2 Å, O₂ at 2.5 Å", "on_the_relaxed_bare_face": "each element's outermost atom lies at a depth of 0.0 Å for O and 0.9 Å for Ta", "hse06_gap_eV": 4.69, "r2scan_rvv10_gap_without_spin_orbit_coupling_eV": 3.68, "spin_orbit_coupling_included": true, "bare_ionisation_energy_eV": 8.86, "bare_electron_affinity_eV": 4.17}, "film": {"formula": "SrSb2O6", "space_group": "P-31m", "lattice_lengths_A": [5.286, 5.286, 5.347], "face": "(10-11)", "cells_in_the_ending": 1, "outer_planes_before_relaxing": "O₂, SbO at 0.7 Å, SrO at 1.3 Å, Sb at 1.7 Å", "on_the_relaxed_bare_face": "each element's outermost atom lies at a depth of 0.0 Å for O, 0.7 Å for Sb and 1.1 Å for Sr", "note": "The lattice lengths are the unstrained crystal's, and the bare levels the strained film's.", "hse06_gap_eV": 4.86, "r2scan_rvv10_gap_without_spin_orbit_coupling_eV": 3.7, "spin_orbit_coupling_included": true, "bare_ionisation_energy_eV": 8.72, "bare_electron_affinity_eV": 3.86}, "fit": "2 cells of SrSb₂O₆(10-11) on 3 of Ta₂O₅(100), with [1-210] along [001], in 80.0 Å² and 234 atoms; the film is strained by +4.2% and +3.1% in the plane and −2.9% along its normal", "values": {"valence_offset_eV": -0.73, "conduction_offset_eV": -0.56, "work_of_separation_J_per_m2": 1.32, "shortest_distance_across_A": 2.01, "interface_dipole_eV": -0.87, "alignment": "staggered (type II), with the lower conduction edge in SrSb₂O₆ and the higher valence edge in Ta₂O₅"}, "standard_errors": {}, "definitions": {"valence_offset_eV": "The film's valence edge less the substrate's.", "conduction_offset_eV": "The film's conduction edge less the substrate's.", "work_of_separation_J_per_m2": "The energy to part the interface into two relaxed slabs, with the film still strained.", "shortest_distance_across_A": "The shortest distance between an atom of the substrate and one of the film.", "interface_dipole_eV": "How far joining raises the film's levels against the substrate's, from where a common vacuum level puts them."}, "search": ["the learned potential PET-MAD, with D3's dispersion, relaxed 32 placings, and has a work of separation of 1.24 J/m² for this one", "Ta₂O₅ ends, before relaxing and in one cell of its face, in O₂, Ta₂ at 0.8 Å, O₂ at 1.2 Å, O₂ at 2.5 Å", "SrSb₂O₆ ends, before relaxing and in one cell of its face, in O₂, SbO at 0.7 Å, SrO at 1.3 Å, Sb at 1.7 Å"], "other_endings": [], "bonding": "shortest distance across 2.01 Å (Sb–O, the film's atom first); contacts within 1.17 times their covalent radii and 0.7 Å of both atoms' shortest: Sb–O 2.5 per nm² at 2.01–2.03 Å, O–Ta 5.0 per nm² at 2.04–2.14 Å, Sr–O 3.8 per nm² at 2.42–2.83 Å", "structure": {"cell_A": [[0.0, 5.511, 0.0], [-14.513, 0.0, 0.0], [0.0, 0.0, 51.2]], "symbols": "O O Ta Ta O O O O O O Ta Ta O O O O Ta Ta O O O O O O Ta Ta O O O O Ta Ta O O O O O O Ta Ta O O O O Ta Ta O O O O O O Ta Ta O O O O Ta Ta O O O O O O Ta Ta O O O O Ta Ta O O O O O O Ta Ta O O O O Ta Ta O O O O O O Ta Ta O O O O Ta Ta O O O O O O Ta Ta O O O O Ta Ta O O O O O O Ta Ta O O O O Sb O Sr O Sb O O O O Sb O Sr O Sb O O O O Sb O Sr O Sb O O O O Sb O Sr O Sb O O O O Sb O Sr O Sb O O O O Sb O Sr O Sb O O O O Sb O Sr O Sb O O O O Sb O Sr O Sb O O O O Sb O Sr O Sb O O O O Sb O Sr O Sb O O O O Sb O Sr O Sb O O O O Sb O Sr O Sb O O", "substrate_atoms": 126, "positions_from_the_learned_potential_A": [[-9.54, 5.14, 6.71], [-4.99, 2.39, 6.71], [-8.6, 3.65, 7.52], [-5.92, 0.89, 7.52], [-7.41, 2.12, 7.52], [-7.12, 4.88, 7.52], [-5.33, 0.99, 9.31], [-9.18, 3.74, 9.31], [-6.98, 2.86, 10.65], [-7.54, 0.11, 10.65], [-6.03, 1.34, 11.04], [-8.48, 4.09, 11.04], [-5.19, 5.05, 11.86], [-9.33, 2.29, 11.86], [-6.91, 1.22, 12.96], [-7.6, 3.98, 12.96], [-6.07, 4.94, 13.78], [-8.44, 2.19, 13.78], [-5.11, 3.41, 14.17], [-9.4, 0.66, 14.17], [-7.72, 2.55, 15.51], [-6.8, 5.3, 15.51], [-9.4, 4.44, 16.86], [-5.11, 1.68, 16.86], [-8.44, 2.91, 17.24], [-6.07, 0.15, 17.24], [-7.6, 1.12, 18.06], [-6.91, 3.88, 18.06], [-9.33, 2.81, 19.16], [-5.18, 0.04, 19.15], [-8.48, 1.0, 19.99], [-6.02, 3.76, 20.02], [-7.55, 4.97, 20.36], [-6.98, 2.23, 20.36], [-5.35, 4.14, 21.73], [-9.18, 1.37, 21.71], [-6.95, 0.45, 23.15], [-7.45, 3.18, 23.28], [-5.86, 4.44, 23.59], [-8.41, 1.64, 23.46], [-5.02, 2.72, 24.3], [-9.25, 5.23, 24.27], [-4.7, 5.14, 6.71], [-0.15, 2.39, 6.71], [-3.76, 3.65, 7.52], [-1.08, 0.89, 7.52], [-2.57, 2.12, 7.52], [-2.28, 4.88, 7.52], [-0.5, 0.99, 9.31], [-4.35, 3.74, 9.31], [-2.14, 2.86, 10.65], [-2.7, 0.11, 10.65], [-1.19, 1.34, 11.04], [-3.64, 4.09, 11.04], [-0.35, 5.05, 11.86], [-4.49, 2.29, 11.86], [-2.07, 1.22, 12.96], [-2.77, 3.98, 12.96], [-1.23, 4.94, 13.78], [-3.61, 2.19, 13.78], [-0.27, 3.41, 14.17], [-4.56, 0.66, 14.17], [-2.88, 2.55, 15.51], [-1.96, 5.3, 15.51], [-4.56, 4.44, 16.86], [-0.27, 1.68, 16.86], [-3.61, 2.91, 17.24], [-1.23, 0.15, 17.24], [-2.77, 1.12, 18.06], [-2.07, 3.88, 18.06], [-4.48, 2.8, 19.15], [-0.36, 0.06, 19.18], [-3.63, 1.0, 19.93], [-1.19, 3.76, 19.99], [-2.72, 4.97, 20.37], [-2.12, 2.21, 20.37], [-0.47, 4.12, 21.7], [-4.45, 1.41, 21.62], [-2.18, 0.49, 23.13], [-2.77, 3.25, 23.02], [-1.25, 4.42, 23.43], [-3.73, 1.66, 23.31], [-0.56, 2.48, 24.04], [-4.47, 0.03, 24.17], [-14.38, 5.14, 6.71], [-9.82, 2.39, 6.71], [-13.44, 3.65, 7.52], [-10.76, 0.89, 7.52], [-12.24, 2.12, 7.52], [-11.96, 4.88, 7.52], [-10.17, 0.99, 9.31], [-14.02, 3.74, 9.31], [-11.81, 2.86, 10.65], [-12.37, 0.11, 10.65], [-10.87, 1.34, 11.04], [-13.32, 4.09, 11.04], [-10.02, 5.05, 11.86], [-14.17, 2.29, 11.86], [-11.75, 1.22, 12.96], [-12.44, 3.98, 12.96], [-10.91, 4.94, 13.78], [-13.28, 2.19, 13.78], [-9.95, 3.41, 14.17], [-14.24, 0.66, 14.17], [-12.55, 2.55, 15.51], [-11.63, 5.3, 15.51], [-14.24, 4.44, 16.86], [-9.95, 1.68, 16.86], [-13.28, 2.91, 17.24], [-10.91, 0.15, 17.24], [-12.44, 1.12, 18.06], [-11.75, 3.88, 18.06], [-14.16, 2.79, 19.18], [-10.03, 0.05, 19.15], [-13.33, 1.02, 20.05], [-10.88, 3.76, 19.92], [-12.39, 4.98, 20.34], [-11.79, 2.23, 20.36], [-10.23, 4.24, 21.68], [-13.8, 1.3, 21.87], [-11.82, 0.31, 24.03], [-12.41, 3.21, 23.38], [-10.77, 4.21, 23.45], [-13.29, 1.53, 23.74], [-10.01, 2.62, 24.03], [-14.34, 5.39, 24.31], [-1.95, 0.37, 44.49], [-4.68, 1.42, 44.35], [-2.98, 1.92, 43.76], [-1.27, 3.0, 43.75], [-13.17, 2.16, 43.4], [-3.61, 3.73, 43.06], [-1.86, 4.74, 42.88], [-0.01, 5.44, 42.47], [-2.81, 0.87, 42.11], [-13.38, 3.12, 41.16], [-1.64, 4.07, 41.0], [-14.34, 4.82, 40.57], [-12.65, 0.36, 40.31], [-2.95, 2.06, 39.98], [-0.55, 1.02, 39.71], [-13.36, 2.06, 39.46], [-4.24, 5.48, 39.06], [-14.31, 3.75, 38.87], [-3.07, 3.14, 37.78], [-13.14, 1.4, 37.59], [-4.03, 4.83, 37.19], [-2.32, 0.36, 36.94], [-14.42, 4.83, 36.64], [-4.73, 1.02, 36.33], [-3.03, 2.06, 36.09], [-1.17, 2.73, 35.69], [-3.99, 3.75, 35.5], [-14.51, 0.38, 34.4], [-2.81, 1.4, 34.21], [-0.96, 2.07, 33.81], [-13.77, 3.11, 33.57], [-4.09, 4.83, 33.26], [-1.66, 3.78, 32.96], [-14.47, 4.82, 32.71], [-12.62, 5.48, 32.31], [-0.92, 1.0, 32.12], [-4.19, 0.38, 31.02], [-14.26, 4.16, 30.84], [-5.14, 2.07, 30.44], [-3.44, 3.13, 30.16], [-0.99, 2.09, 29.84], [-13.11, 1.0, 29.51], [-4.15, 4.85, 29.33], [-2.35, 0.09, 28.96], [-5.12, 1.02, 28.73], [-0.99, 3.38, 27.64], [-3.9, 4.29, 27.42], [-2.07, 5.05, 27.06], [-0.41, 0.6, 27.16], [-5.52, 2.51, 26.67], [-2.59, 1.27, 26.04], [-0.84, 2.24, 26.03], [-13.39, 2.12, 25.74], [-1.89, 4.01, 25.41], [-9.2, 3.12, 44.49], [-11.94, 4.18, 44.35], [-10.24, 4.68, 43.76], [-8.52, 0.25, 43.75], [-5.91, 4.91, 43.4], [-10.86, 0.98, 43.06], [-9.12, 1.99, 42.88], [-7.27, 2.68, 42.47], [-10.07, 3.63, 42.11], [-6.13, 0.36, 41.16], [-8.9, 1.32, 41.0], [-7.09, 2.07, 40.57], [-5.39, 3.11, 40.31], [-10.21, 4.82, 39.98], [-7.8, 3.78, 39.71], [-6.1, 4.82, 39.46], [-11.5, 2.73, 39.06], [-7.06, 1.0, 38.87], [-10.33, 0.38, 37.78], [-5.88, 4.16, 37.59], [-11.28, 2.07, 37.19], [-9.58, 3.11, 36.94], [-7.16, 2.07, 36.64], [-11.99, 3.78, 36.33], [-10.29, 4.82, 36.09], [-8.43, 5.48, 35.69], [-11.24, 1.0, 35.5], [-7.26, 3.14, 34.4], [-10.07, 4.16, 34.21], [-8.21, 4.83, 33.81], [-6.51, 0.36, 33.57], [-11.35, 2.07, 33.26], [-8.92, 1.02, 32.96], [-7.22, 2.06, 32.71], [-5.36, 2.73, 32.31], [-8.17, 3.75, 32.12], [-11.44, 3.14, 31.02], [-7.0, 1.4, 30.84], [-12.4, 4.83, 30.44], [-10.72, 0.37, 30.2], [-8.27, 4.8, 29.89], [-5.83, 3.76, 29.53], [-11.43, 2.07, 29.34], [-9.6, 2.77, 29.12], [-12.37, 3.77, 28.73], [-8.47, 0.54, 27.78], [-11.07, 1.48, 27.43], [-9.26, 2.3, 27.23], [-7.73, 3.51, 27.39], [-12.66, 5.15, 26.6], [-10.05, 3.96, 26.4], [-8.37, 5.01, 26.1], [-6.6, 4.68, 25.47], [-8.24, 1.54, 25.58]], "relaxed_positions_A": [[-9.54, 5.14, 6.71], [-4.99, 2.39, 6.71], [-8.6, 3.65, 7.52], [-5.92, 0.89, 7.52], [-7.41, 2.12, 7.52], [-7.12, 4.88, 7.52], [-5.33, 0.99, 9.31], [-9.18, 3.74, 9.31], [-6.98, 2.86, 10.65], [-7.54, 0.11, 10.65], [-6.03, 1.34, 11.04], [-8.48, 4.09, 11.04], [-5.19, 5.05, 11.86], [-9.33, 2.29, 11.86], [-6.91, 1.22, 12.96], [-7.6, 3.98, 12.96], [-6.07, 4.94, 13.78], [-8.44, 2.19, 13.78], [-5.11, 3.41, 14.17], [-9.4, 0.66, 14.17], [-7.72, 2.55, 15.51], [-6.8, 5.3, 15.51], [-9.4, 4.44, 16.86], [-5.11, 1.68, 16.86], [-8.44, 2.91, 17.24], [-6.07, 0.15, 17.24], [-7.6, 1.12, 18.06], [-6.91, 3.88, 18.06], [-9.33, 2.81, 19.16], [-5.19, 0.04, 19.16], [-8.48, 1.01, 19.99], [-6.02, 3.77, 20.02], [-7.54, 4.99, 20.36], [-6.99, 2.24, 20.37], [-5.35, 4.13, 21.74], [-9.21, 1.36, 21.71], [-6.96, 0.44, 23.15], [-7.45, 3.17, 23.3], [-5.86, 4.44, 23.6], [-8.42, 1.63, 23.44], [-5.02, 2.72, 24.31], [-9.25, 5.23, 24.27], [-4.7, 5.14, 6.71], [-0.15, 2.39, 6.71], [-3.76, 3.65, 7.52], [-1.08, 0.89, 7.52], [-2.57, 2.12, 7.52], [-2.28, 4.88, 7.52], [-0.5, 0.99, 9.31], [-4.35, 3.74, 9.31], [-2.14, 2.86, 10.65], [-2.7, 0.11, 10.65], [-1.19, 1.34, 11.04], [-3.64, 4.09, 11.04], [-0.35, 5.05, 11.86], [-4.49, 2.29, 11.86], [-2.07, 1.22, 12.96], [-2.77, 3.98, 12.96], [-1.23, 4.94, 13.78], [-3.61, 2.19, 13.78], [-0.27, 3.41, 14.17], [-4.56, 0.66, 14.17], [-2.88, 2.55, 15.51], [-1.96, 5.3, 15.51], [-4.56, 4.44, 16.86], [-0.27, 1.68, 16.86], [-3.61, 2.91, 17.24], [-1.23, 0.15, 17.24], [-2.77, 1.12, 18.06], [-2.07, 3.88, 18.06], [-4.48, 2.81, 19.16], [-0.35, 0.07, 19.19], [-3.64, 1.0, 19.93], [-1.19, 3.77, 19.98], [-2.71, 4.99, 20.37], [-2.13, 2.22, 20.37], [-0.46, 4.11, 21.7], [-4.46, 1.4, 21.62], [-2.18, 0.47, 23.13], [-2.76, 3.23, 23.03], [-1.24, 4.41, 23.42], [-3.73, 1.65, 23.32], [-0.56, 2.46, 24.04], [-4.47, 0.03, 24.18], [-14.38, 5.14, 6.71], [-9.82, 2.39, 6.71], [-13.44, 3.65, 7.52], [-10.76, 0.89, 7.52], [-12.24, 2.12, 7.52], [-11.96, 4.88, 7.52], [-10.17, 0.99, 9.31], [-14.02, 3.74, 9.31], [-11.81, 2.86, 10.65], [-12.37, 0.11, 10.65], [-10.87, 1.34, 11.04], [-13.32, 4.09, 11.04], [-10.02, 5.05, 11.86], [-14.17, 2.29, 11.86], [-11.75, 1.22, 12.96], [-12.44, 3.98, 12.96], [-10.91, 4.94, 13.78], [-13.28, 2.19, 13.78], [-9.95, 3.41, 14.17], [-14.24, 0.66, 14.17], [-12.55, 2.55, 15.51], [-11.63, 5.3, 15.51], [-14.24, 4.44, 16.86], [-9.95, 1.68, 16.86], [-13.28, 2.91, 17.24], [-10.91, 0.15, 17.24], [-12.44, 1.12, 18.06], [-11.75, 3.88, 18.06], [-14.16, 2.8, 19.18], [-10.03, 0.05, 19.16], [-13.34, 1.02, 20.04], [-10.88, 3.77, 19.92], [-12.38, 4.99, 20.34], [-11.8, 2.24, 20.36], [-10.21, 4.23, 21.69], [-13.81, 1.29, 21.86], [-11.82, 0.3, 24.02], [-12.41, 3.2, 23.36], [-10.77, 4.2, 23.45], [-13.29, 1.53, 23.72], [-10.03, 2.6, 24.04], [-14.34, 5.38, 24.32], [-1.93, 0.36, 44.47], [-4.67, 1.42, 44.33], [-2.97, 1.92, 43.73], [-1.25, 3.0, 43.73], [-13.16, 2.15, 43.38], [-3.59, 3.73, 43.04], [-1.85, 4.74, 42.86], [0.01, 5.43, 42.44], [-2.8, 0.87, 42.08], [-13.37, 3.12, 41.14], [-1.62, 4.07, 40.98], [-14.33, 4.82, 40.55], [-12.63, 0.35, 40.29], [-2.94, 2.06, 39.96], [-0.53, 1.02, 39.68], [-13.34, 2.06, 39.44], [-4.23, 5.48, 39.04], [-14.3, 3.75, 38.85], [-3.05, 3.13, 37.75], [-13.12, 1.4, 37.56], [-4.01, 4.82, 37.16], [-2.31, 0.35, 36.92], [-14.4, 4.82, 36.61], [-4.72, 1.02, 36.31], [-3.02, 2.06, 36.06], [-1.16, 2.72, 35.66], [-3.97, 3.75, 35.47], [-14.5, 0.38, 34.38], [-2.8, 1.4, 34.19], [-0.94, 2.07, 33.79], [-13.75, 3.11, 33.54], [-4.08, 4.82, 33.24], [-1.65, 3.77, 32.93], [-14.46, 4.81, 32.69], [-12.6, 5.48, 32.29], [-0.9, 0.99, 32.1], [-4.17, 0.38, 31.0], [-14.24, 4.15, 30.81], [-5.13, 2.07, 30.41], [-3.43, 3.13, 30.15], [-0.98, 2.08, 29.82], [-13.09, 0.99, 29.49], [-4.14, 4.84, 29.31], [-2.34, 0.08, 28.94], [-5.11, 1.02, 28.71], [-0.98, 3.37, 27.63], [-3.89, 4.28, 27.4], [-2.06, 5.04, 27.05], [-0.41, 0.58, 27.14], [-5.54, 2.5, 26.66], [-2.58, 1.25, 26.03], [-0.84, 2.23, 26.02], [-13.39, 2.12, 25.74], [-1.88, 4.0, 25.4], [-9.19, 3.12, 44.47], [-11.93, 4.18, 44.33], [-10.22, 4.67, 43.73], [-8.51, 0.24, 43.73], [-5.9, 4.91, 43.38], [-10.85, 0.97, 43.04], [-9.1, 1.98, 42.86], [-7.25, 2.68, 42.44], [-10.06, 3.62, 42.08], [-6.11, 0.36, 41.14], [-8.88, 1.31, 40.98], [-7.07, 2.06, 40.55], [-5.37, 3.11, 40.29], [-10.19, 4.81, 39.96], [-7.79, 3.77, 39.68], [-6.08, 4.81, 39.44], [-11.49, 2.72, 39.04], [-7.04, 0.99, 38.85], [-10.31, 0.38, 37.75], [-5.87, 4.15, 37.56], [-11.27, 2.07, 37.16], [-9.56, 3.11, 36.92], [-7.14, 2.07, 36.61], [-11.97, 3.77, 36.31], [-10.27, 4.81, 36.06], [-8.42, 5.48, 35.66], [-11.23, 0.99, 35.47], [-7.24, 3.13, 34.38], [-10.05, 4.15, 34.19], [-8.2, 4.82, 33.79], [-6.5, 0.35, 33.54], [-11.33, 2.07, 33.24], [-8.91, 1.02, 32.93], [-7.2, 2.06, 32.69], [-5.35, 2.72, 32.29], [-8.16, 3.75, 32.1], [-11.43, 3.13, 31.0], [-6.98, 1.4, 30.81], [-12.39, 4.82, 30.41], [-10.71, 0.37, 30.18], [-8.25, 4.79, 29.86], [-5.81, 3.76, 29.5], [-11.42, 2.07, 29.33], [-9.6, 2.77, 29.1], [-12.36, 3.76, 28.72], [-8.48, 0.54, 27.76], [-11.07, 1.48, 27.41], [-9.26, 2.3, 27.22], [-7.75, 3.5, 27.38], [-12.65, 5.14, 26.58], [-10.06, 3.96, 26.39], [-8.37, 5.0, 26.08], [-6.6, 4.67, 25.48], [-8.23, 1.54, 25.57]], "largest_force_eV_per_A": 0.021}, "notes_on_the_results": {"warnings": ["In the slab of SrSb₂O₆, the elements' potentials have shifted from the bulk's by amounts that differ by 0.29 eV, and their mean places its edges.", "The joined cell has rearranged, moving an atom of O in SrSb₂O₆ by 1.2 Å, and another search could end elsewhere."]}, "run_times": ["structure search with the learned potential PET-MAD and D3 (234 atoms): 742 s on 16 vCPUs (AMD EPYC).", "r²SCAN+rVV10 potentials and edges of a bulk crystal in our DFT code, 2 runs (9 to 14 atoms): 5 to 9 s each on 16 vCPUs (AMD EPYC, Intel Xeon).", "HSE06 band edges of a bulk crystal in our DFT code, 2 runs (9 to 14 atoms): 9 to 10 s each on 16 vCPUs (AMD EPYC).", "r²SCAN+rVV10 relaxation of a slab in our DFT code, 3 runs (108 to 234 atoms): 113 to 1,992 s each on 16 vCPUs (AMD EPYC, Intel Xeon).", "r²SCAN+rVV10 single point of a slab in our DFT code, 3 runs (108 to 234 atoms): 56 to 323 s each on 16 vCPUs (AMD EPYC)."]}